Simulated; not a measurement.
{"property": "segregation of a dopant, solute or vacancy to a planar fault", "host": "Al", "host_structure": "fcc", "fault": "intrinsic stacking fault on (1 1 1)", "guest": "a vacancy of Al", "series": ["Guests on sites of Al at the intrinsic stacking fault on (1 1 1) in fcc Al"], "definition": "A segregation energy is that of the cell with the guest at a site, less that with it at the reference, 12.7 Å from the fault's middle. A negative one means that the fault binds the guest.", "method": "r²SCAN in VASP 6.6.1, with plane waves and PAW, in a fixed periodic cell of 132 sites, in which the faults lie 25 Å apart and the guest 9.8 Å from its images. The learned potential PET-MAD, which knows no charge, relaxed 15 starts, with the guest or its neighbours pushed off each site. r²SCAN relaxed every atom, from each ideal site, with no shake to break a start's symmetry. It took the PAW file Al, and our own optimiser moved the atoms. Any Bader charges are critic2's, on VASP's grid, and any moments are within the PAW spheres. The plane waves had a cutoff of 350 eV, with Gaussian smearing of 0.2 eV, and energies are taken to zero width. It was relaxed on 4×4×1 k-points, and its energy is on 10×10×3. Each final structure was run with and without spin, on the coarser mesh, and the lower state kept. PBEsol and RPBE repeated the main sites as single points on r²SCAN's structures, at 350 and 350 eV. The structures were scaled by 1.007 for PBEsol and 1.018 for RPBE, which brings the pure host to that functional's own volume. There is no spin–orbit coupling, and no vibration or temperature. Neighbours are listed out to 3.44 Å, or to 1.22 times the nearest one's distance if that is more. The clean fault's and the perfect crystal's values are from smaller cells, with their own meshes and cutoffs.", "known_errors": "These segregation energies haven't been checked against measurements. Wider or longer cells, or denser k-meshes, moved the energies of ten substitutional solutes in nonmagnetic elemental metals by 0.005 eV (5%) on average, and at most by 0.02. Larger cells weren't tried in compounds. A search with three times the starts and no symmetry changed one of 13 cases drawn at random, none of them an interstitial, by over 0.01 eV. That was Ni in TiN, by 0.06, which can leave its site in several directions. A metal's expansion is an estimate, corrected by the finer mesh's stress and a guessed stiffness, and can differ by 0.05 Å from its relaxed structure's. Any checks and tests that are quoted were made in another program, our DFT code, on like cells. On six nonmagnetic solutes in metals, the two programs' segregation energies differed on average by 0.005 eV (6%) in r²SCAN, and 0.006 (9%) in PBEsol and RPBE.", "segregation_energy_on_the_site_nearest_the_fault's_middle_eV": {"r2SCAN": -0.053, "PBEsol": -0.017, "RPBE": -0.015}, "agreement": "The methods agree on the sign. They span 0.038, or 134% of their mean size.", "sites": [{"height_ang": -1.17, "segregation_energy_eV": {"r2SCAN": -0.053, "PBEsol": -0.017, "RPBE": -0.015}, "r2SCAN": {"without_the_guest": {"stacking": "hexagonal", "neighbours_ang": "6 Al at 2.821, 3 Al at 2.832, 3 Al at 2.846"}, "neighbours_ang": "3 Al at 2.783, 6 Al at 2.799, 3 Al at 2.808", "segregation_on_the_coarser_mesh_eV": -0.035}}, {"height_ang": -3.48, "segregation_energy_eV": {"r2SCAN": -0.031, "PBEsol": -0.019, "RPBE": -0.02}, "r2SCAN": {"without_the_guest": {"stacking": "cubic", "neighbours_ang": "3 Al at 2.816, 6 Al at 2.821, 3 Al at 2.832"}, "neighbours_ang": "3 Al at 2.769, 6 Al at 2.788, 3 Al at 2.794", "segregation_on_the_coarser_mesh_eV": -0.006}}, {"height_ang": -5.78, "segregation_energy_eV": {"r2SCAN": 0.015}, "r2SCAN": {"without_the_guest": {"stacking": "cubic", "neighbours_ang": "3 Al at 2.816, 9 Al at 2.821"}, "neighbours_ang": "3 Al at 2.772, 3 Al at 2.777, 6 Al at 2.788", "segregation_on_the_coarser_mesh_eV": 0.004}}, {"height_ang": -10.39, "segregation_energy_eV": {"r2SCAN": -0.001}, "r2SCAN": {"without_the_guest": {"stacking": "cubic", "neighbours_ang": "12 Al at 2.822"}, "neighbours_ang": "6 Al at 2.774, 6 Al at 2.787", "segregation_on_the_coarser_mesh_eV": 0.009}}, {"height_ang": -12.69, "role": "the reference", "stands_at_eV": 0.0, "r2SCAN": {"without_the_guest": {"stacking": "cubic", "neighbours_ang": "12 Al at 2.822"}, "neighbours_ang": "6 Al at 2.777, 6 Al at 2.786"}}], "relaxation_volume_at_the_reference_from_the_cell's_pressure_r2SCAN_ang3": -3.4, "clean_fault_r2SCAN": {"energy_mJ_per_m2": 161, "expansion_along_the_normal_ang": 0.05, "volume_for_each_site_ang3": 15.9}, "perfect_crystal_r2SCAN": {"space_group": "Fm-3m (225)", "unstrained_cell_to_which_the_indices_refer": {"a_ang": 3.989, "b_ang": 3.989, "c_ang": 3.989, "alpha": 90.0, "beta": 90.0, "gamma": 90.0}, "bulk_modulus_at_fixed_shape_and_sites_GPa": 93}, "structures_r2SCAN": {"about": "The atoms are those nearest the guest, in Å from it, with z along the fault's normal.", "cell_ang": [[8.462, -4.885, 0.0], [0.0, 9.771, 0.0], [0.0, 0.0, 25.387]], "at_a_height_of_-1.17_ang": ["Al 1.391 0.803 -2.272", "Al 0.000 -1.606 -2.272", "Al -1.391 0.803 -2.272", "Al 1.412 2.417 0.005", "Al 2.799 0.015 0.005", "Al -1.387 -2.432 0.005", "Al 1.387 -2.432 0.005", "Al -2.799 0.015 0.005", "Al -1.412 2.417 0.005", "Al 1.404 0.810 2.294", "Al 0.000 -1.621 2.294", "Al -1.404 0.810 2.294", "Al -2.811 -1.623 -2.291", "Al 2.811 -1.623 -2.291", "Al 0.000 3.246 -2.291", "Al -2.810 -1.622 2.314", "Al 2.810 -1.622 2.314", "Al 0.000 3.244 2.314", "Al 0.000 0.000 4.631", "Al -4.216 -2.434 0.005", "Al 0.000 4.869 0.005", "Al 4.216 -2.434 0.005", "Al -1.413 -0.816 -4.599", "Al 0.000 1.632 -4.599", "Al 1.413 -0.816 -4.599", "Al 1.410 -4.074 -2.300", "Al -2.823 3.258 -2.300", "Al 1.409 -4.079 2.323", "Al -2.828 3.260 2.323"], "at_the_reference": ["Al 1.391 0.803 -2.265", "Al -1.391 -0.803 2.265", "Al 1.391 -0.803 2.265", "Al 0.000 -1.607 -2.265", "Al 0.000 1.607 2.265", "Al -1.391 0.803 -2.265", "Al 1.393 2.413 0.000", "Al 2.786 0.000 0.000", "Al -1.393 -2.413 0.000", "Al 1.393 -2.413 0.000", "Al -2.786 0.000 0.000", "Al -1.393 2.413 0.000", "Al 2.817 1.626 2.297", "Al -2.817 -1.626 -2.297", "Al 0.000 -3.253 2.297", "Al 2.817 -1.626 -2.297", "Al -2.817 1.626 2.297", "Al 0.000 3.253 -2.297", "Al 1.412 0.815 4.597", "Al -1.412 -0.815 -4.597", "Al 0.000 -1.631 4.597", "Al 1.412 -0.815 -4.597", "Al -1.412 0.815 4.597", "Al 0.000 1.631 -4.597", "Al -4.230 -0.812 2.299", "Al 2.819 3.257 -2.299", "Al -2.819 -3.257 2.299", "Al 4.230 0.812 -2.299", "Al -1.412 -4.070 -2.299", "Al 2.819 -3.257 2.299"]}, "run_times": ["r²SCAN relaxation of the perfect crystal, in VASP (1 atoms): 258 s on 16 vCPUs (AMD EPYC).", "r²SCAN relaxation of a fault, with single points of it and of the perfect crystal, in VASP (11 atoms): 968 s on 32 vCPUs (AMD EPYC).", "a search of a guest's sites and forms on the learned potential PET-MAD (132 atoms): 31 s on 16 vCPUs (AMD EPYC).", "r²SCAN runs of the wide cell without a guest, in VASP, 2 runs (132 atoms): 2,683 to 4,060 s each on 32 vCPUs (AMD EPYC).", "r²SCAN relaxation and single point of a guest at one site, in VASP, 5 runs (131 atoms): 3,437 to 5,613 s each on 32 vCPUs (AMD EPYC).", "PBEsol search for the perfect crystal's volume, in VASP (1 atoms): 50 s on 16 vCPUs (AMD EPYC).", "PBEsol single points on r²SCAN's structures, in VASP, 3 runs (131 atoms): 1,306 to 1,827 s each on 32 vCPUs (AMD EPYC).", "RPBE search for the perfect crystal's volume, in VASP (1 atoms): 55 s on 16 vCPUs (AMD EPYC).", "RPBE single points on r²SCAN's structures, in VASP, 3 runs (131 atoms): 1,668 to 6,006 s each on 32 vCPUs (AMD EPYC, Intel Xeon)."]}